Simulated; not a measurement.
{"formula": "Ba4HfIr3O12", "space_group": "R-3m", "property": "magnetic ordering temperature, exchange couplings and magnons", "method": {"name": "r²SCAN linear response, with a classical Monte Carlo", "program": "The DFT code and UppASD 6.0.2"}, "notes": ["These values belong to the calculated collinear order, which may well not be the real one, and another order would have others.", "The spins are turned slightly, with all the electrons free to relax, and the energy is mapped on E = −Σ J e·e over pairs of unit vectors, so a positive J favours parallel spins.", "The model leaves out anisotropy, which can hold a collinear order against a small gain.", "The Curie–Weiss temperature is much rougher than an ordering temperature, and can have the wrong sign where couplings compete.", "A coupling's neighbours are the number of such pairs that an atom of its first site has, on average.", "An element's sites are numbered as they come in the structure.", "The values leave out spin–orbit coupling.", "The remaining notes are on the crystal's structure and ground state.", "Without a U, r²SCAN can turn an insulating oxide or halide with moments into a metal.", "r²SCAN can give a metal moments that are too large, or that the real one lacks, and can choose the wrong order."], "caution": "Some of these results are doubtful; see the notes after them.", "structure": {"cell": {"a": 5.809, "c": 28.84}, "sites": [["Ba", "6c", 0, 0, 0.1285], ["Ba", "6c", 0, 0, 0.2867], ["Hf", "3a", 0, 0, 0], ["Ir", "3b", 0, 0, 0.5], ["Ir", "6c", 0, 0, 0.4128], ["O", "18h", 0.1586, 0.8414, 0.4569], ["O", "18h", 0.1644, 0.8356, 0.626]], "relaxed_in": "r²SCAN", "starting_structure": "a guess, made by putting other elements into another crystal's structure, and relaxing or resizing it with learned potentials"}, "values": {"curie_temperature_K": null, "mean_field_temperature_K": null, "curie_weiss_temperature_K": 12, "model_keeps_the_order": false, "magnon_bandwidth_meV": null, "mean_spins_with_what_they_induce_μB": {"Ir2": 0.27}, "chief_couplings": [{"pair": "Ir2–Ir2", "distance_Å": 5.03, "neighbours": 1, "J_meV": -1.02}, {"pair": "Ir2–Ir2", "distance_Å": 5.68, "neighbours": 3, "J_meV": 0.62}, {"pair": "Ir2–Ir2", "distance_Å": 5.81, "neighbours": 6, "J_meV": 0.39}, {"pair": "Ir2–Ir2", "distance_Å": 7.68, "neighbours": 6, "J_meV": 0.09}, {"pair": "Ir2–Ir2", "distance_Å": 8.12, "neighbours": 3, "J_meV": -0.12}, {"pair": "Ir2–Ir2", "distance_Å": 10.18, "neighbours": 6, "J_meV": 0.07}]}, "ground_state": {"method": "r²SCAN", "program": "dft", "energy_above_hull_meV_per_atom": 0, "magnetic_order": "ferromagnetic", "kind_of_order_is_decided_in_this_method": false}, "notes_on_the_results": {"notes": ["No d or f shell in it has a moment of over 0.25 μB, so the model takes the atoms with the largest moments for its spins. Such moments needn't act as rigid spins, so its temperatures may be far off.", "An oxide or a halide without a gap is often a false metal, whose couplings can be far from the real crystal's.", "In this calculation it is a metal.", "All of one atom's couplings add up to: Ir2 +3.21 meV. The model fades them out between 12 and 24 Å, and each sum is of the faded ones, though the chief couplings are given whole.", "Cooled in UppASD, the model ends in another collinear order, 0.27 meV per spin below this order. That gain is 14.5% of the cooled state's energy. In that state the Ir2–Ir2 pairs at 5.03 Å that are parallel in this order have a mean cosine of −1.00, and the Ir2–Ir2 pairs at 7.68 Å that are parallel in this order have a mean cosine of −1.00.", "In a classical Monte Carlo (UppASD) the cooled state orders at 8.9 K, against 15 K in mean field. Since that state isn't the collinear order that was calculated, neither of its temperatures is given as a value. Couplings from small turns may not hold so far from the calculated order, so they suggest only that turning some spins would lower it. Moments this small change their size as they turn, which the model leaves out, so the temperatures may be wrong by a factor of two or more.", "The response is on a k-mesh of 392 points, with a smearing of 0.1 eV.", "A metal's distant couplings converge slowly. In our test on 142 metals of up to 16 atoms, by the force theorem, a k-mesh 1.5 times as fine, with the couplings faded out by 36 Å, changed the mean-field temperature by a median 1%. It changed those stiffnesses and magnon speeds that we would give as values by a median 3%, and one in ten by over 14%, and it reversed the order's stability against small turns in 9 of the metals.", "The remaining notes are on the crystal's structure and ground state.", "The ground state's Fermi level lies about 0.2 eV below a gap of about 0.3 eV, with 1 hole between them for every 20 atoms."]}, "run_times": {"this_property": ["r²SCAN single point (20 atoms, 64 k-points, spin-polarised, light settings): 17 s on 4 vCPUs (AMD EPYC).", "r²SCAN single point with exchange couplings (20 atoms, 392 k-points, spin-polarised): 7.8 min on 16 vCPUs (Intel Xeon).", "UppASD, classical Heisenberg Monte Carlo temperature scan with the model's ground state (2 spins and 407 couplings per cell, supercells of some thousands of spins): 6.2 min on 2 vCPUs (AMD EPYC).", "Together these used 2.3 vCPU-hours."]}}